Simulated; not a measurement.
{"property": "cleavage with guests", "host": "Si", "host_structure": "diamond-cubic", "plane": "(1 1 0)", "guest": "H between sites", "coverage": "2.39 per nm², which is 1 in 2 of the plane's own cells", "series": ["The cleavage of diamond-cubic Si on (1 1 0), with guests between sites, 1 in 2 cells", "The cleavage of diamond-cubic Si on (1 1 0), with H between sites"], "definition": "The guests lie in an ordered sheet at the cut. The work of separation is the energy to part the crystal at a cut, per unit area, and so is the sum of the two new faces' energies. The rigid one moves the two sides apart with no atom relaxed, and the traction is its slope with the opening. The relaxed work's change for each guest is the guest's energy on the new face less that in the crystal, which is the segregation energy in Rice and Wang's theory of embrittlement. A negative one weakens the crystal. The number of guests is fixed, as in a fast fracture, and every cell is neutral. The relaxed work takes them from their lowest form in the crystal to their lowest on a face, and the rigid one parts the crystal as it has relaxed around them. The rigid values are those of one cut. The cut one layer further along, or one that leaves the guests on the other half, can be weaker. Other defects of the same atoms in the crystal, such as a guest on a host atom's site, with that atom pushed out, weren't searched, and may be lower. The z axis is the plane's normal, so a slab's upper face is (1 1 0).", "method": "r²SCAN in VASP 6.6.1 (a patched build), on 36 sites that are 17.3 Å thick, in a cell of 6.66 × 6.66 Å at 109°, with about 12.5 Å of vacuum once they're apart. The learned potential PET-MAD ranked the plane's cuts, of which r²SCAN's lowest was taken, and searched the clean faces for a reconstruction in this cell. It then relaxed the guest from a grid over the faces and from just under them, and from the crystal's empty spheres and bonds near the cut, in 322 relaxations. r²SCAN relaxed the lowest forms, and every value and structure here is DFT's. In the crystal the plane's lattice and the cell's lean were held, and its height relaxed on the coarser mesh, so the traction at no opening isn't quite zero. Moments were tried with the guest in the crystal and on a face. Proposed forms in which a layer peels off, or a whole dense plane of a clean face slides onto other sites, were left out, since in a metastable crystal they begin another phase. The slab's middle, with 12 of its atoms, was held as in the crystal. The rest was relaxed on 12 k-points, and the energy is on 25 k-points, with Gaussian smearing of 0.1 eV and, where its faces differ, a dipole correction. A relaxation had that only if the slab has a gap and its two vacuum levels differ by over 1 eV. The closed cell has the same points in the plane, and its cut was opened by lengthening its third vector, with fewer points along that as it opens. All values are from plane waves to 600 eV and the PAW datasets Si and H_GW. Stresses were corrected for the basis's Pulay stress. Moments, parallel on each face, were tried on the atoms that lose bonds, in the rigid cut and in any low slab with a gap under 0.6 eV. A magnetic state is given if it's over 4 meV lower, so where moments are just setting in, a traction can be too high by a few per cent of the peak. PBEsol and r²SCAN+rVV10 repeated the key energies, and the traction at r²SCAN's peak, as single points on its structures, strained to their own lattices, but for r²SCAN+rVV10, which is on r²SCAN's. HSE06 repeated the relaxed work on the unstrained structures and 8 k-points, with r²SCAN's change to the finer mesh added. The other functionals had the starting moments of r²SCAN's magnetic states, and tried no others. But where the guest's odd electron had no moment, HSE06 was also run with the cell's moment held at 1 μB, and the lower state is given. Holding it lowered the closed cell by 0.02 eV. Bader's charges are from critic2. Its grid moves them by up to 0.04 e among the perfect crystal's like atoms, whose mean is given. In Si's buckled faces they make the raised atoms positive, though those are usually held to take the electrons, so they aren't a measure of how the dangling bonds are filled. Neighbours are listed out to 2.87 Å, or to 1.22 times the nearest one's distance if that is more, and gaps are those on the k-mesh. There is no spin–orbit coupling, zero-point motion or temperature.", "known_errors": "Values of this sort haven't been checked against measurements. In a few tests, a finer k-mesh, a thicker slab or single points in a second code, our DFT code, moved a guest's change in the relaxed work by about 0.01 eV, or under 1% of its cell's work. A harder search of 9 random cases moved none by over 0.01 eV. Those forms are included, but a face, or a guest on a site, may have a lower one too. The changes in the rigid work and the traction depend far more on the guest's form, and on how it lies to the cut: with N in AlN, two equally low forms give the first as 0.0 and −1.0 eV. ", "doubts": ["Some of these results are doubtful; see the notes after them."], "change_in_the_relaxed_work_eV_per_guest": {"r2SCAN": -2.43, "PBEsol": -2.04, "r2SCAN+rVV10": -2.42, "HSE06": -2.57}, "agreement_on_that_change": "The methods agree on the sign. They span 0.53 eV, or 22% of their mean size.", "change_in_the_relaxed_work_percent": {"r2SCAN": -26.9, "PBEsol": -24.4, "r2SCAN+rVV10": -24.9, "HSE06": -28.0}, "change_in_the_rigid_work_eV_per_guest": {"r2SCAN": -2.48, "PBEsol": -2.29, "r2SCAN+rVV10": -2.48}, "change_in_the_peak_traction_percent": {"r2SCAN": -21.8, "PBEsol": -19.0, "r2SCAN+rVV10": -21.1}, "agreement_on_the_traction's_change": "The methods agree on the sign. They span 2.8 percentage points, or 14% of their mean size.", "relaxed_work_of_separation_J_per_m2": {"with_guests": {"r2SCAN": 2.53, "PBEsol": 2.43, "r2SCAN+rVV10": 2.8, "HSE06": 2.52}, "clean": {"r2SCAN": 3.46, "PBEsol": 3.21, "r2SCAN+rVV10": 3.73, "HSE06": 3.5}}, "peak_traction_GPa": {"with_guests": {"r2SCAN": 20.0, "PBEsol": 19.8, "r2SCAN+rVV10": 20.6}, "clean": {"r2SCAN": 25.6, "PBEsol": 24.4, "r2SCAN+rVV10": 26.1}}, "cut": {"bonds_broken_in_the_cell": "4 Si–Si of 2.36 Å", "outermost_atoms": "4 Si on both faces", "gap_between_its_atomic_planes_ang": 1.92}, "perfect_crystal_r2SCAN": {"space_group": "Fd-3m (227)", "conventional_cell_to_which_the_indices_refer": {"a_ang": 5.44}, "gap_eV": 0.8, "atoms": [{"element": "Si", "neighbours_ang": "4 Si at 2.356", "bader_charge_e": 0.0}]}, "guest_in_the_crystal_r2SCAN": {"distance_from_the_cut's_middle_ang": 0.0, "neighbours_ang": "2 Si at 1.632", "bader_charge_e": -0.69, "expansion_along_the_normal_on_the_coarser_mesh_ang": 0.12, "that_on_the_finer_mesh_estimated_from_its_remaining_stress_ang": 0.16, "gap_eV": 0.0, "starts_on_the_coarser_mesh": [{"start": "one of the search's", "ended": "as the one given"}, {"start": "one of the search's", "energy_eV": 0.07, "distance_from_the_cut's_middle_ang": 0.99, "neighbours_ang": "2 Si at 1.597"}, {"start": "one of the search's", "energy_eV": 0.3, "distance_from_the_cut's_middle_ang": 0.46, "neighbours_ang": "1 Si at 1.622, 1 Si at 2.454, 1 Si at 2.470, 1 Si at 2.529, 1 Si at 2.548, 1 Si at 2.589, 1 Si at 2.718"}, {"start": "a trial of moments on every atom", "energy_eV": 0.28, "distance_from_the_cut's_middle_ang": 0.53, "neighbours_ang": "1 Si at 1.642, 2 Si at 2.490, 1 Si at 2.514, 1 Si at 2.571, 1 Si at 2.595, 1 Si at 2.621", "moment_muB": 0.14}, {"start": "the largest empty sphere, with a moment", "energy_eV": 0.43, "distance_from_the_cut's_middle_ang": 0.97, "neighbours_ang": "4 Si at 2.327, 6 Si at 2.735", "moment_muB": 0.22}, {"start": "a shake of the best", "energy_eV": 0.0}], "structure": {"cell_ang": [[3.847, -5.44, 0.0], [3.847, 5.44, 0.0], [-1.923, -2.72, 17.435]], "atoms_ang": ["Si 3.853 5.710 1.322", "Si 1.990 1.432 1.004", "Si 5.788 8.211 2.934", "Si 3.849 4.139 3.032", "Si 7.696 10.936 4.928", "Si 5.782 6.833 4.851", "Si 9.627 13.616 6.780", "Si 7.696 9.539 6.823", "Si 11.539 16.323 8.743", "Si 9.621 12.233 8.686", "Si 13.465 19.016 10.607", "Si 11.534 14.939 10.649", "Si 15.378 21.723 12.579", "Si 13.465 17.620 12.501", "Si 17.312 24.416 14.397", "Si 15.373 20.344 14.495", "Si 19.171 27.123 16.426", "Si 17.308 22.845 16.107", "Si 7.698 5.430 0.973", "Si 5.714 1.432 1.007", "Si 9.606 8.210 2.941", "Si 7.697 4.106 2.920", "Si 11.543 10.902 4.854", "Si 9.611 6.835 4.863", "Si 13.461 13.619 6.799", "Si 11.545 9.529 6.777", "Si 15.390 16.314 8.712", "Si 13.464 12.241 8.718", "Si 17.309 19.026 10.652", "Si 15.392 14.937 10.631", "Si 19.243 21.720 12.567", "Si 17.310 17.653 12.575", "Si 21.157 24.449 14.509", "Si 19.248 20.345 14.488", "Si 23.140 27.123 16.422", "Si 21.156 23.125 16.456", "H 3.849 4.758 -0.003"]}}, "guest_on_a_face_r2SCAN": {"face": "upper", "height_over_the_host's_outermost_atom_ang": 0.79, "neighbours_ang": "1 Si at 1.490", "bader_charge_e": -0.62, "moment_muB": 0.0, "slab_gap_eV": 0.0, "work_function_eV": {"upper_face": 4.62, "lower_face": 5.23}, "moment_muB_per_cell": 0.91, "starts_on_the_coarser_mesh": [{"start": "one of the search's", "energy_eV": 0.2, "face": "upper", "height_over_the_host's_outermost_atom_ang": 0.87, "neighbours_ang": "1 Si at 1.491"}, {"start": "one of the search's", "energy_eV": 0.2, "face": "upper", "height_over_the_host's_outermost_atom_ang": 0.85, "neighbours_ang": "1 Si at 1.492"}, {"start": "one of the search's", "energy_eV": 0.04, "face": "upper", "height_over_the_host's_outermost_atom_ang": 0.77, "neighbours_ang": "1 Si at 1.489"}, {"start": "a trial of moments", "energy_eV": 0.04, "face": "upper", "height_over_the_host's_outermost_atom_ang": 0.89, "neighbours_ang": "1 Si at 1.492", "moment_muB": 0.0}, {"start": "a trial of moments", "energy_eV": 0.04, "face": "upper", "height_over_the_host's_outermost_atom_ang": 0.89, "neighbours_ang": "1 Si at 1.492", "moment_muB": 0.0}, {"start": "a trial of moments", "ended": "as the one given"}, {"start": "a shake of the best", "energy_eV": 0.0}], "structure": {"cell_ang": [[3.847, -5.44, 0.0], [3.847, 5.44, 0.0], [0.0, 0.0, 27.9]], "atoms_ang": ["Si 3.844 5.849 6.769", "Si 1.921 1.513 6.061", "Si 5.768 8.135 8.122", "Si 3.844 4.037 8.192", "Si 7.691 10.892 10.102", "Si 5.768 6.814 10.082", "Si 9.614 13.600 12.020", "Si 7.691 9.520 12.020", "Si 11.538 16.320 13.943", "Si 9.614 12.240 13.943", "Si 13.461 19.040 15.867", "Si 11.538 14.960 15.867", "Si 15.384 21.744 17.831", "Si 13.463 17.670 17.781", "Si 17.331 24.481 19.709", "Si 15.384 20.462 19.831", "Si 19.231 26.969 22.009", "Si 17.188 22.778 21.271", "Si 7.691 5.849 6.768", "Si 5.768 1.513 6.061", "Si 9.614 8.135 8.122", "Si 7.691 4.037 8.191", "Si 11.538 10.891 10.102", "Si 9.614 6.814 10.082", "Si 13.461 13.600 12.020", "Si 11.538 9.520 12.020", "Si 15.384 16.320 13.943", "Si 13.461 12.240 13.943", "Si 17.308 19.040 15.867", "Si 15.384 14.960 15.867", "Si 19.231 21.752 17.789", "Si 17.306 17.670 17.781", "Si 21.131 24.481 19.709", "Si 19.231 20.351 19.676", "Si 23.078 27.166 21.597", "Si 21.274 22.778 21.271", "H 3.844 -0.921 22.794"]}}, "clean_slab_r2SCAN": {"slab_gap_eV": 0.0, "work_function_eV": 5.21, "largest_move_from_the_crystal's_sites_ang": 0.65}, "rigid_opening_with_guests_r2SCAN": {"columns": ["opening_ang", "energy_J_per_m2", "traction_GPa", "gap_eV", "largest_moment_muB"], "rows": ["0 | 0.0 | -0.54 | 0.0 | –", "0.25 | 0.201 | 14.6 | 0.0 | –", "0.45 | 0.54 | 18.9 | 0.0 | 0.14", "0.65 | 0.933 | 20.0 | 0.06 | 0.17", "0.9 | 1.425 | 19.0 | 0.09 | 0.18", "1.4 | 2.241 | 12.6 | 0.0 | 0.18", "2.2 | 2.841 | 2.78 | 0.0 | 0.24", "apart | 2.945 | – | 0.21 | 0.27"]}, "rigid_opening_clean_r2SCAN": {"columns": ["opening_ang", "energy_J_per_m2", "traction_GPa", "gap_eV", "largest_moment_muB"], "rows": ["0 | 0.0 | 0.0 | 0.79 | –", "0.25 | 0.24 | 17.1 | 0.73 | –", "0.45 | 0.652 | 23.3 | 0.66 | –", "0.65 | 1.145 | 25.5 | 0.54 | –", "0.73 | 1.35 | 25.6 | 0.47 | –", "0.9 | 1.781 | 25.0 | 0.31 | –", "1.4 | 2.89 | 18.2 | 0.0 | –", "2.2 | 3.679 | 3.86 | 0.0 | 0.22", "apart | 3.896 | – | 0.0 | 0.24"]}, "notes_on_the_results": {"doubts": ["From either of two starts, a single point for PBEsol's value kept under half the moments of the state that it repeats, so it may be another magnetic state's.", "Even in the plane's own cell, the clean faces are a reconstruction that the search found, and which may need heat to form. Relaxed as they were cut, their work without spin is 0.48 J/m², or 14%, higher."]}, "run_times": ["r²SCAN relaxation of the crystal, in VASP (2 atoms): 70 s on 16 vCPUs (AMD EPYC).", "a search of cuts and their faces on the learned potential PET-MAD (18 atoms): 143 s on 16 vCPUs (AMD EPYC).", "r²SCAN relaxation of a slab, in VASP, 5 runs (18 atoms): 168 to 2,052 s each on 16 vCPUs (AMD EPYC).", "r²SCAN trial of moments, in VASP (18 atoms): 282 s on 16 vCPUs (AMD EPYC).", "r²SCAN relaxation of a slab, from a shake, in VASP (18 atoms): 363 s on 16 vCPUs (AMD EPYC).", "a search of faces in a wider cell on the learned potential PET-MAD (36 atoms): 286 s on 16 vCPUs (AMD EPYC).", "r²SCAN relaxation of a slab, in VASP, 7 runs (36 to 37 atoms): 286 to 1,239 s each on 32 vCPUs (AMD EPYC).", "r²SCAN trial of moments, in VASP, 7 runs (36 to 37 atoms): 209 to 992 s each on 32 vCPUs (AMD EPYC, Intel Xeon).", "r²SCAN relaxation of a slab, from a shake, in VASP, 2 runs (36 to 37 atoms): 464 to 1,391 s each on 32 vCPUs (AMD EPYC).", "a search of a guest's sites on the learned potential PET-MAD (36 atoms): 234 s on 16 vCPUs (Intel Xeon).", "r²SCAN single point of the closed cell, in VASP, 5 runs (36 to 37 atoms): 66 to 338 s each on 32 vCPUs (AMD EPYC).", "r²SCAN single point of a slab, in VASP, 6 runs (36 to 37 atoms): 171 to 5,998 s each on 32 vCPUs (AMD EPYC).", "r²SCAN single point of a partly opened cut, in VASP, 13 runs (36 to 37 atoms): 270 to 1,514 s each on 32 vCPUs (AMD EPYC, Intel Xeon).", "PBEsol relaxation of the crystal, in VASP (2 atoms): 32 s on 16 vCPUs (AMD EPYC).", "PBEsol single point of the closed cell, in VASP, 2 runs (36 to 37 atoms): 122 to 142 s each on 32 vCPUs (AMD EPYC).", "PBEsol single point of a slab, in VASP, 7 runs (36 to 37 atoms): 116 to 1,308 s each on 32 vCPUs (AMD EPYC, Intel Xeon).", "PBEsol single point of a partly opened cut, in VASP, 3 runs (36 to 37 atoms): 131 to 352 s each on 32 vCPUs (AMD EPYC).", "r²SCAN+rVV10 single point of the closed cell, in VASP, 2 runs (36 to 37 atoms): 141 to 244 s each on 32 vCPUs (AMD EPYC, Intel Xeon).", "r²SCAN+rVV10 single point of a slab, in VASP, 4 runs (36 to 37 atoms): 284 to 1,394 s each on 32 vCPUs (AMD EPYC, Intel Xeon).", "r²SCAN+rVV10 single point of a partly opened cut, in VASP, 2 runs (36 to 37 atoms): 329 to 591 s each on 32 vCPUs (AMD EPYC, Intel Xeon).", "HSE06 single point of the closed cell, in VASP, 3 runs (36 to 37 atoms): 702 to 1,434 s each on 32 vCPUs (AMD EPYC, Intel Xeon).", "HSE06 single point of a slab, in VASP, 2 runs (36 to 37 atoms): 1,310 to 3,149 s each on 32 vCPUs (AMD EPYC).", "a search of a guest's sites under the faces on the learned potential PET-MAD, 2 runs (36 atoms): 33 to 46 s each on 16 vCPUs (AMD EPYC, Intel Xeon).", "a search of a guest's sites in the crystal on the learned potential PET-MAD (36 atoms): 106 s on 16 vCPUs (AMD EPYC).", "r²SCAN relaxation of the crystal with its guest, in VASP, 5 runs (37 atoms): 204 to 935 s each on 32 vCPUs (AMD EPYC, Intel Xeon).", "r²SCAN relaxation of the crystal with its guest, from a shake, in VASP (37 atoms): 713 s on 32 vCPUs (AMD EPYC)."]}